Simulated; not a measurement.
{"formula": "Gd(HF)(BF4)2F", "space_group": "P2_1/m", "property": "Bader charges", "method": {"name": "r²SCAN, with Bader's analysis of the density", "program": "our DFT code", "known_error": "In our tests on over 100 crystals, our DFT code's and VASP's mean charges of an element differed by 0.01 e in the median, and by about 0.3 e at most, in perchlorates, where our DFT code's match a calculation with all the electrons."}, "notes": ["Sites are numbered by element in the order of the structure's list, and are given only where an element's atoms differ by 0.05 e or more.", "A Bader charge is not an oxidation state: in a salt it's usually smaller, and in an alloy it also counts how the atoms share the space.", "Our own script averages the atoms' charges, and gives any maximum of the density on a bond between two like atoms of a non-metal or metalloid to those atoms.", "The remaining notes are on the crystal's structure and ground state.", "The gap of a halide in r²SCAN is typically 25 to 35% too narrow, by our tests.", "r²SCAN can choose the wrong magnetic order, or give one to a crystal that really has none."], "caution": "The crystal's structure or ground state is in some doubt; see the notes after the results.", "structure": {"cell": {"a": 7.03, "b": 5.759, "c": 8.648, "beta": 113.12}, "sites": [["Gd", "2e", 0.2307, 0.25, 0.1553], ["B", "2e", 0.4223, 0.25, 0.8107], ["B", "2e", 0.7399, 0.25, 0.5499], ["H", "2e", 0.9417, 0.25, 0.3559], ["F", "2a", 0, 0, 0], ["F", "2e", 0.2761, 0.25, 0.8852], ["F", "2e", 0.3311, 0.25, 0.6405], ["F", "2e", 0.5692, 0.25, 0.3966], ["F", "2e", 0.9212, 0.25, 0.5211], ["F", "2e", 0.9437, 0.25, 0.2453], ["F", "4f", 0.2642, 0.5521, 0.3566], ["F", "4f", 0.4488, 0.5516, 0.1304]], "relaxed_in": "r²SCAN", "starting_structure": "a guess, made by putting other elements into another crystal's structure, and relaxing or resizing it with learned potentials"}, "values": {"mean_charges_e": {"Gd": 2.45, "B": 2.53, "H": 0.77, "F": -0.83}, "charges_of_unlike_sites_e": {"F1": -0.76, "F2": -0.84, "F3": -0.85, "F4": -0.85, "F5": -0.83, "F6": -0.77, "F7": -0.84, "F8": -0.84}, "mean_basin_volumes_Å3": {"Gd": 13.6, "B": 1.0, "H": 0.9, "F": 14.4}}, "ground_state": {"method": "r²SCAN", "program": "our DFT code", "energy_above_hull_meV_per_atom": 0, "magnetic_order": "antiferromagnetic", "kind_of_order_is_decided_in_this_method": false}, "notes_on_the_results": {"notes": ["The remaining notes are on the crystal's structure and ground state.", "The magnetic order is undecided, since the lowest states are too close to rank with confidence.", "The gap depends on the order: in r²SCAN and on the same k-points, another state, with a net moment of 7.0 μB per formula unit, has a gap that is 0.08 eV narrower."]}, "run_times": {"this_property": ["Our DFT code, r²SCAN single point with Bader charges (28 atoms, 144 k-points, spin-polarised): 56 s on 16 vCPUs (AMD EPYC)."]}}